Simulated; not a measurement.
{"series": "The (311) twin boundary in C11b crystals", "what_changes": "the crystal", "about": "These values are gathered from the members' own records, and the series may have further members that aren't given here. A pair of members is compared in the methods that have both. The methods disagree on it if two put it in opposite orders, each by more than any stated margin, and it's otherwise too close to tell if one is within that margin. Signs are counted likewise. A percentage is null where the mean size is within the margin. Agreement between methods doesn't show that they're right.", "quantities": [{"quantity": "the boundary's energy, in J/m²", "methods_and_checks": ["DFT at 0 K in the DFT code, on the lowest form that a search with potentials found, but for any that was set aside. r²SCAN relaxed it, and PBEsol and RPBE are single points, scaled to their own bulk volumes. The boundary has the crystal's own composition. The parted faces keep the boundary's repeat, with no larger reconstruction, and may keep part of the boundary. A larger repeat or a further search may find a weaker cut. Our energies of conducting compounds' boundaries have no lab check, as we found no usable measurement."], "members": [{"member": "MoSi2", "r²SCAN": 2.256, "PBEsol": 2.26, "RPBE": 2.033}, {"member": "WSi2", "r²SCAN": 2.216, "PBEsol": 2.163, "RPBE": 1.934}], "agreement": {"margin": 0.02, "all methods": {"on_each_member's_sign": {"agree": 2, "disagree": 0}, "on_each_pair's_order": {"agree": 1, "disagree": 0}}, "PBEsol against r²SCAN": {"on_each_member's_sign": {"agree": 2, "disagree": 0}, "on_each_pair's_order": {"agree": 1, "disagree": 0}, "mean_difference": -0.0245, "mean_absolute_difference_as_percent_of_the_mean_size": 1.3, "mean_absolute_difference_in_changes_between_members_as_percent_of_their_mean_size": 142.5}, "RPBE against r²SCAN": {"on_each_member's_sign": {"agree": 2, "disagree": 0}, "on_each_pair's_order": {"agree": 1, "disagree": 0}, "mean_difference": -0.253, "mean_absolute_difference_as_percent_of_the_mean_size": 11.3, "mean_absolute_difference_in_changes_between_members_as_percent_of_their_mean_size": 147.5}}}, {"quantity": "the work of separation, in J/m²", "methods_and_checks": ["DFT at 0 K in the DFT code, on the lowest form that a search with potentials found, but for any that was set aside. r²SCAN relaxed it, and PBEsol and RPBE are single points, scaled to their own bulk volumes. The boundary has the crystal's own composition. The parted faces keep the boundary's repeat, with no larger reconstruction, and may keep part of the boundary. A larger repeat or a further search may find a weaker cut. Our energies of conducting compounds' boundaries have no lab check, as we found no usable measurement."], "members": [{"member": "MoSi2", "r²SCAN": 2.84, "PBEsol": 3.21, "RPBE": 2.42}, {"member": "WSi2", "r²SCAN": 3.2, "PBEsol": 3.59, "RPBE": 2.76}], "agreement": {"margin": 0.04, "all methods": {"on_each_member's_sign": {"agree": 2, "disagree": 0}, "on_each_pair's_order": {"agree": 1, "disagree": 0}}, "PBEsol against r²SCAN": {"on_each_member's_sign": {"agree": 2, "disagree": 0}, "on_each_pair's_order": {"agree": 1, "disagree": 0}, "mean_difference": 0.38, "mean_absolute_difference_as_percent_of_the_mean_size": 12.6, "mean_absolute_difference_in_changes_between_members_as_percent_of_their_mean_size": 5.6}, "RPBE against r²SCAN": {"on_each_member's_sign": {"agree": 2, "disagree": 0}, "on_each_pair's_order": {"agree": 1, "disagree": 0}, "mean_difference": -0.43, "mean_absolute_difference_as_percent_of_the_mean_size": 14.2, "mean_absolute_difference_in_changes_between_members_as_percent_of_their_mean_size": 5.6}}}, {"quantity": "the excess volume, in Å³/Å²", "methods_and_checks": ["DFT at 0 K in the DFT code, on the lowest form that a search with potentials found, but for any that was set aside. r²SCAN relaxed it, and PBEsol and RPBE are single points, scaled to their own bulk volumes. The boundary has the crystal's own composition. The parted faces keep the boundary's repeat, with no larger reconstruction, and may keep part of the boundary. A larger repeat or a further search may find a weaker cut. Our energies of conducting compounds' boundaries have no lab check, as we found no usable measurement."], "members": [{"member": "MoSi2", "r²SCAN": 0.27}, {"member": "WSi2", "r²SCAN": 0.34}]}]}